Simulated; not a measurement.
{"material": "P-3m1 Ag₂F(10-10) on Fm-3m NdN(100)", "family": "metals on semiconductors and insulators", "design": {"substrate": "NdN", "film": "Ag2F", "fit": 1}, "method": "One abrupt interface between two stoichiometric slabs in vacuum, at 0 K, with the film strained to the substrate. Indices are on the axes of each space group's standard setting. Each crystal was relaxed beforehand in r²SCAN+rVV10 in VASP. The learned potential PET-MAD ranked its faces and endings, and with D3 chose the arrangement, and but for magnetic metals and some other magnets set the film's thinning and inner displacements and each slab's far face, which DFT holds as they are. r²SCAN+rVV10 in our DFT code (PAW, 480 eV, dipole correction) relaxed up to 6 Å on each side of the interface, and the same atoms of each slab alone, for up to three pairs of endings. The values are those of the pair with the highest work of separation less the cost of its two cuts, which is the potential's less what the bare slabs gain in DFT. Band edges are those of the unstrained bulk crystals in HSE06, plus any spin–orbit shift from r²SCAN in VASP, lined up by the atoms' potentials in each slab's middle, and followed to the interface along any field there.", "check_against_measurements": {"summary": "The barriers were compared with published measurements on 249 pairs, whatever face was measured and with a pair's two barriers related by its measured gap, and were 0.45 eV off for electrons and 0.53 for holes (root mean square), with the largest misses on wide gaps. Their differences between two substrates under one metal beat predicting none, though for electrons only narrowly without the gaps of over 5 eV, but those between two metals on one substrate didn't: they were 0.44 eV off against 0.38, though 70% of those measured at 0.2 eV or more had the right sign. The works were compared with those of 62 pairs, mostly from liquid drops on ceramics or glass and then raised by 28% (the median by which the solid metals' calculated surface energies exceed their liquids' measured surface tensions), and were 0.76 J/m² too high on average, most of all on nitrides, SiC and diamond, and their differences were worse than predicting none (1.04 against 0.54 J/m²). The dipole is unchecked. Where two metals' barriers were calculated to differ by 0.65 eV or more, the measured difference was typically a third of that, so a ranking of metals is the calculation's, and may not hold in real contacts. The 25 electron barriers that were calculated at 0.6 eV or less, with 1.5 eV or more for holes, were 0.5 eV too low on average. About a fifth of the library was added after this comparison: most of its magnets, ordered alloys and semimetals, every crystal of over 24 atoms, and those with Pr, Nd or a noble gas. Eleven electron barriers with those metals, seven of them Cr's, were then 0.77 eV off, or 0.43 without Cr on BN, which was 2.2 eV too low. Three more were stopped unfinished.", "properties": {"electron barrier": {"bar": "missed, with an error in a change of substrate of 0.63 eV, against a bar of 0.40 and 1.31 for predicting no change", "least_change_taken_as_resolved": "0.65 eV"}, "hole barrier": {"bar": "missed, with an error in a change of substrate of 0.80 eV, against a bar of 0.40 and 1.71 for predicting no change", "least_change_taken_as_resolved": "0.8 eV"}}, "failed": {"a barrier's change between two metals on one substrate": "an error of 0.44 eV, against a bar of 0.40 and 0.38 for predicting no change", "work of separation": "an error in a change of 1.04 J/m², against a bar of 0.45 and 0.54 for predicting no change"}}, "known_limit": "Against measurements of liquid metals on crystals with a gap, this method's works of separation did worse than predicting no change. They are those of ideal, clean faces, and can be many times the measured ones, above all on diamond, SiC and nitrides.", "warnings": ["The 4f electrons of Nd are held in the core, as for a trivalent atom, by pslibrary's PAW files with an added f projector that was set by agreement with VASP.", "In real NdN, 4f levels can lie inside this gap, which may then be narrower, and neither code has them.", "Nothing tests how far the two crystals would react in time, or whether this interface could be grown. Other faces, endings or oxygen contents can give very different values."], "caution": "Some of these results are doubtful; see the notes after them.", "substrate": {"formula": "NdN", "space_group": "Fm-3m", "lattice_lengths_A": [5.144, 5.144, 5.144], "face": "(100)", "cells_in_the_ending": 1, "outer_planes_before_relaxing": "NdN, NdN at 2.6 Å", "on_the_relaxed_bare_face": "each element's outermost atom lies at a depth of 0.0 Å for Nd and 0.1 Å for N", "hse06_gap_eV": 0.5, "r2scan_rvv10_gap_without_spin_orbit_coupling_eV": 0.09, "spin_orbit_coupling_included": true, "bare_ionisation_energy_eV": 3.58, "bare_electron_affinity_eV": 3.09}, "film": {"formula": "Ag2F", "space_group": "P-3m1", "lattice_lengths_A": [2.97, 2.97, 5.714], "face": "(10-10)", "cells_in_the_ending": 1, "outer_planes_before_relaxing": "Ag, F at 0.9 Å, Ag at 1.7 Å, Ag at 2.6 Å", "on_the_relaxed_bare_face": "each element's outermost atom lies at a depth of 0.0 Å for F and 0.2 Å for Ag", "note": "The lattice lengths are the unstrained crystal's, and the bare levels the strained film's.", "bare_work_function_eV": 5.02}, "fit": "4 cells of Ag₂F(10-10) on 5 of NdN(100), with [2-423] along [01-3], in 66.2 Å² and 150 atoms; the film is strained by +0.7% and −3.2% in the plane and +1.5% along its normal", "values": {"electron_barrier_eV": 0.27, "hole_barrier_eV": 0.22, "work_of_separation_J_per_m2": 1.74, "shortest_distance_across_A": 2.15, "interface_dipole_eV": 1.65}, "standard_errors": {"electron_barrier_eV": 0.2, "hole_barrier_eV": 0.2, "interface_dipole_eV": 0.2}, "definitions": {"electron_barrier_eV": "The substrate's conduction edge less the Fermi level.", "hole_barrier_eV": "The Fermi level less the substrate's valence edge.", "work_of_separation_J_per_m2": "The energy to part the interface into two relaxed slabs, with the film still strained.", "shortest_distance_across_A": "The shortest distance between an atom of the substrate and one of the film.", "interface_dipole_eV": "How far joining raises the film's levels against the substrate's, from where a common vacuum level puts them.", "standard_errors": "Rough allowances for tied endings, a field in a slab, charge in r²SCAN's bands or a semimetal's gap on the k-mesh. They aren't statistical, and leave out the method's own error."}, "search": ["the learned potential PET-MAD, with D3's dispersion, relaxed 32 placings, and has a work of separation of 1.85 J/m² for this one", "NdN ends, before relaxing and in one cell of its face, in NdN, NdN at 2.6 Å", "Ag₂F ends, before relaxing and in one cell of its face, in Ag, F at 0.9 Å, Ag at 1.7 Å, Ag at 2.6 Å", "the potential has no spin, and was given La in place of Nd"], "other_endings": [], "bonding": "shortest distance across 2.15 Å (Ag–N, the film's atom first); contacts within 1.17 times their covalent radii and 0.7 Å of both atoms' shortest: Ag–N 6.0 per nm² at 2.15–2.45 Å, F–Nd 9.1 per nm² at 2.41–2.50 Å, Ag–Nd 1.5 per nm² at 3.05 Å", "structure": {"cell_A": [[3.638, 7.275, 0.0], [-7.275, 3.638, 0.0], [0.0, 0.0, 48.0]], "symbols": "Nd N Nd N Nd N Nd N Nd N Nd N Nd N Nd N Nd N Nd N Nd N Nd N Nd N Nd N Nd N Nd N Nd N Nd N Nd N Nd N Nd N Nd N Nd N Nd N Nd N Nd N Nd N Nd N Nd N Nd N Nd N Nd N Nd N Nd N Nd N Nd N Nd N Nd N Nd N Nd N Nd N Nd N Nd N Nd N Nd N Ag F Ag Ag F Ag Ag F Ag Ag F Ag Ag F Ag Ag F Ag Ag F Ag Ag F Ag Ag F Ag Ag F Ag Ag F Ag Ag F Ag Ag F Ag Ag F Ag Ag F Ag Ag F Ag Ag F Ag Ag F Ag Ag F Ag Ag F Ag", "substrate_atoms": 90, "positions_from_the_learned_potential_A": [[-3.64, 3.64, 6.53], [-1.82, 5.45, 6.65], [-1.82, 5.46, 9.13], [-3.64, 3.64, 9.03], [-3.64, 3.64, 11.79], [-1.82, 5.46, 11.79], [-1.82, 5.46, 14.36], [-3.64, 3.64, 14.36], [-3.64, 3.64, 16.93], [-1.82, 5.46, 16.93], [-1.82, 5.46, 19.51], [-3.64, 3.64, 19.51], [-3.64, 3.64, 22.08], [-1.82, 5.46, 22.08], [-1.79, 5.46, 24.8], [-3.63, 3.63, 24.74], [-3.67, 3.64, 27.4], [-1.85, 5.48, 27.29], [-3.64, 7.28, 6.53], [-1.82, 9.09, 6.65], [-1.82, 9.09, 9.13], [-3.64, 7.28, 9.03], [-3.64, 7.28, 11.79], [-1.82, 9.09, 11.79], [-1.82, 9.09, 14.36], [-3.64, 7.28, 14.36], [-3.64, 7.28, 16.93], [-1.82, 9.09, 16.93], [-1.82, 9.09, 19.51], [-3.64, 7.28, 19.51], [-3.64, 7.28, 22.08], [-1.82, 9.09, 22.08], [-1.79, 9.05, 24.77], [-3.62, 7.26, 24.73], [-3.71, 7.27, 27.35], [-1.85, 9.02, 27.26], [-7.27, 3.64, 6.53], [-5.46, 5.45, 6.65], [-5.46, 5.46, 9.13], [-0.0, 0.0, 9.03], [0.0, 0.0, 11.79], [-5.46, 5.46, 11.79], [-5.46, 5.46, 14.36], [-7.28, 3.64, 14.36], [-7.28, 3.64, 16.93], [-5.46, 5.46, 16.93], [-5.46, 5.46, 19.51], [0.0, 0.0, 19.51], [-7.28, 3.64, 22.08], [-5.46, 5.46, 22.08], [-5.46, 5.46, 24.72], [-7.27, 3.64, 24.69], [3.6, 7.25, 27.22], [-5.52, 5.32, 27.1], [0.0, 3.64, 6.53], [1.82, 5.45, 6.65], [1.82, 5.46, 9.13], [-0.0, 3.64, 9.03], [0.0, 3.64, 11.79], [1.82, 5.46, 11.79], [1.82, 5.46, 14.36], [0.0, 3.64, 14.36], [0.0, 3.64, 16.93], [1.82, 5.46, 16.93], [1.82, 5.46, 19.51], [0.0, 3.64, 19.51], [0.0, 3.64, 22.08], [1.82, 5.46, 22.08], [1.78, 5.46, 24.66], [-0.02, 3.64, 24.67], [0.19, 3.77, 27.59], [1.83, 5.5, 27.01], [0.0, 7.28, 6.53], [-1.82, 1.81, 6.65], [-1.82, 1.82, 9.13], [-0.0, 7.28, 9.03], [0.0, 7.28, 11.79], [-1.82, 1.82, 11.79], [-1.82, 1.82, 14.36], [0.0, 7.28, 14.36], [0.0, 7.28, 16.93], [-1.82, 1.82, 16.93], [-1.82, 1.82, 19.51], [0.0, 7.28, 19.51], [0.0, 7.28, 22.08], [-1.82, 1.82, 22.08], [-1.82, 1.84, 24.78], [-0.02, 7.3, 24.63], [0.05, 7.24, 27.68], [-1.84, 1.85, 27.25], [2.18, 4.38, 41.28], [0.92, 2.44, 41.47], [-2.7, 8.82, 40.26], [2.22, 5.91, 38.93], [0.88, 3.93, 38.49], [-1.96, 7.53, 37.37], [-4.54, 8.2, 36.46], [-5.74, 6.23, 35.6], [-2.43, 8.9, 34.74], [2.28, 5.9, 33.81], [1.15, 3.95, 32.65], [-1.93, 7.45, 31.93], [-4.45, 8.17, 31.11], [0.34, 5.46, 29.42], [-2.33, 9.05, 29.53], [-4.19, 5.29, 41.28], [-5.44, 3.35, 41.47], [-1.79, 6.09, 40.26], [-4.14, 6.82, 38.93], [-5.49, 4.84, 38.49], [-1.05, 4.8, 37.37], [-3.63, 5.47, 36.46], [-4.83, 3.51, 35.6], [-1.48, 6.18, 34.72], [-4.06, 6.87, 33.91], [-5.35, 4.85, 33.03], [-1.05, 4.75, 32.08], [-3.76, 5.45, 31.53], [-5.26, 7.08, 29.25], [-2.04, 5.68, 29.56], [-3.28, 2.56, 41.28], [-0.9, 7.9, 41.47], [-0.88, 3.36, 40.26], [-3.23, 4.09, 38.93], [-0.94, 9.39, 38.49], [-0.14, 2.07, 37.37], [-2.72, 2.75, 36.46], [-0.28, 8.05, 35.6], [-0.56, 3.41, 34.7], [-3.14, 4.1, 33.98], [-0.9, 9.36, 32.92], [-0.21, 2.04, 32.05], [-2.81, 2.72, 31.55], [-4.08, 3.55, 29.76], [-1.39, 1.95, 29.42], [1.27, 7.1, 41.28], [0.01, 5.17, 41.47], [0.03, 0.63, 40.26], [-2.32, 1.36, 38.93], [-0.03, 6.66, 38.49], [-2.87, 10.26, 37.37], [1.82, 7.29, 36.46], [0.63, 5.32, 35.6], [0.3, 0.68, 34.75], [-2.26, 1.33, 33.9], [0.18, 6.68, 32.82], [-2.91, 10.26, 32.01], [1.85, 7.12, 31.14], [-0.03, 8.06, 29.94], [-6.07, 4.83, 29.83]], "relaxed_positions_A": [[-3.64, 3.64, 6.53], [-1.82, 5.45, 6.65], [-1.82, 5.46, 9.13], [-3.64, 3.64, 9.03], [-3.64, 3.64, 11.79], [-1.82, 5.46, 11.79], [-1.82, 5.46, 14.36], [-3.64, 3.64, 14.36], [-3.64, 3.64, 16.93], [-1.82, 5.46, 16.93], [-1.82, 5.46, 19.51], [-3.64, 3.64, 19.51], [-3.64, 3.64, 22.08], [-1.82, 5.46, 22.08], [-1.8, 5.46, 24.7], [-3.63, 3.61, 24.69], [-3.66, 3.64, 27.25], [-1.89, 5.48, 27.16], [-3.64, 7.28, 6.53], [-1.82, 9.09, 6.65], [-1.82, 9.09, 9.13], [-3.64, 7.28, 9.03], [-3.64, 7.28, 11.79], [-1.82, 9.09, 11.79], [-1.82, 9.09, 14.36], [-3.64, 7.28, 14.36], [-3.64, 7.28, 16.93], [-1.82, 9.09, 16.93], [-1.82, 9.09, 19.51], [-3.64, 7.28, 19.51], [-3.64, 7.28, 22.08], [-1.82, 9.09, 22.08], [-1.78, 9.05, 24.67], [-3.64, 7.25, 24.68], [-3.7, 7.3, 27.2], [-1.88, 9.04, 27.14], [-7.27, 3.64, 6.53], [-5.46, 5.45, 6.65], [-5.46, 5.46, 9.13], [-0.0, 0.0, 9.03], [0.0, 0.0, 11.79], [-5.46, 5.46, 11.79], [-5.46, 5.46, 14.36], [-7.28, 3.64, 14.36], [-7.28, 3.64, 16.93], [-5.46, 5.46, 16.93], [-5.46, 5.46, 19.51], [0.0, 0.0, 19.51], [-7.28, 3.64, 22.08], [-5.46, 5.46, 22.08], [-5.46, 5.46, 24.66], [-7.28, 3.65, 24.64], [3.59, 7.23, 27.04], [-5.52, 5.33, 27.07], [0.0, 3.64, 6.53], [1.82, 5.45, 6.65], [1.82, 5.46, 9.13], [-0.0, 3.64, 9.03], [0.0, 3.64, 11.79], [1.82, 5.46, 11.79], [1.82, 5.46, 14.36], [0.0, 3.64, 14.36], [0.0, 3.64, 16.93], [1.82, 5.46, 16.93], [1.82, 5.46, 19.51], [0.0, 3.64, 19.51], [0.0, 3.64, 22.08], [1.82, 5.46, 22.08], [1.77, 5.46, 24.6], [0.0, 3.66, 24.67], [0.16, 3.76, 27.39], [1.84, 5.53, 26.92], [0.0, 7.28, 6.53], [-1.82, 1.81, 6.65], [-1.82, 1.82, 9.13], [-0.0, 7.28, 9.03], [0.0, 7.28, 11.79], [-1.82, 1.82, 11.79], [-1.82, 1.82, 14.36], [0.0, 7.28, 14.36], [0.0, 7.28, 16.93], [-1.82, 1.82, 16.93], [-1.82, 1.82, 19.51], [0.0, 7.28, 19.51], [0.0, 7.28, 22.08], [-1.82, 1.82, 22.08], [-1.83, 1.85, 24.68], [-0.03, 7.29, 24.61], [0.04, 7.22, 27.49], [-1.84, 1.82, 27.14], [2.24, 4.39, 41.07], [0.99, 2.46, 41.26], [-2.63, 8.83, 40.06], [2.29, 5.92, 38.73], [0.94, 3.95, 38.29], [-1.89, 7.54, 37.17], [-4.47, 8.22, 36.26], [-5.67, 6.25, 35.4], [-2.38, 8.9, 34.56], [2.34, 5.9, 33.59], [1.15, 3.96, 32.52], [-1.91, 7.46, 31.72], [-4.42, 8.19, 30.91], [0.24, 5.43, 29.2], [-2.28, 9.09, 29.34], [-4.12, 5.3, 41.07], [-5.38, 3.37, 41.26], [-1.72, 6.1, 40.06], [-4.07, 6.83, 38.73], [-5.42, 4.86, 38.29], [-0.98, 4.82, 37.17], [-3.56, 5.49, 36.26], [-4.76, 3.52, 35.4], [-1.44, 6.18, 34.53], [-4.0, 6.88, 33.67], [-5.35, 4.87, 32.87], [-1.06, 4.76, 31.89], [-3.79, 5.44, 31.32], [-5.27, 7.18, 29.06], [-2.06, 5.71, 29.38], [-3.21, 2.57, 41.07], [-0.83, 7.92, 41.26], [-0.81, 3.38, 40.06], [-3.16, 4.1, 38.73], [-0.88, 9.4, 38.29], [-0.07, 2.09, 37.17], [-2.65, 2.76, 36.26], [-0.21, 8.07, 35.4], [-0.51, 3.42, 34.5], [-3.1, 4.11, 33.76], [-0.85, 9.37, 32.78], [-0.14, 2.04, 31.78], [-2.78, 2.71, 31.36], [-4.05, 3.53, 29.62], [-1.39, 1.91, 29.23], [1.33, 7.12, 41.07], [0.08, 5.19, 41.26], [0.1, 0.65, 40.06], [-2.25, 1.38, 38.73], [0.03, 6.67, 38.29], [-2.8, 10.27, 37.17], [1.89, 7.31, 36.26], [0.7, 5.34, 35.4], [0.34, 0.68, 34.57], [-2.18, 1.34, 33.68], [0.19, 6.7, 32.69], [-2.87, 10.28, 31.8], [1.86, 7.14, 30.99], [-0.03, 8.0, 29.79], [-5.99, 4.93, 29.43]], "largest_force_eV_per_A": 0.019}, "notes_on_the_results": {"warnings": ["The Fermi level has reached r²SCAN's own valence band, whose carriers hold it back, so the barriers are less sure. The edges are read just behind the relaxed atoms.", "The joined cell has rearranged, moving an atom of Ag in Ag₂F by 1.7 Å, and another search could end elsewhere.", "The crystals have begun to react or mix, and the values include that. These atoms have lost at least half of their shortest bonds to their own crystal, and are bonded to the other: 1 F of Ag₂F (from Ag to Nd) and 1 Ag of Ag₂F (from F to N)."]}, "run_times": ["structure search with the learned potential PET-MAD and D3 (150 atoms): 224 s on 16 vCPUs (Intel Xeon).", "r²SCAN+rVV10 potentials and edges of a bulk crystal in our DFT code (2 atoms): 6 s on 16 vCPUs (Intel Xeon).", "HSE06 band edges of a bulk crystal in our DFT code (2 atoms): 11 s on 16 vCPUs (Intel Xeon).", "r²SCAN+rVV10 relaxation of a slab in our DFT code, 3 runs (60 to 150 atoms): 55 to 652 s each on 16 vCPUs (AMD EPYC, Intel Xeon).", "r²SCAN+rVV10 single point of a slab in our DFT code, 3 runs (60 to 150 atoms): 64 to 752 s each on 16 vCPUs (AMD EPYC)."]}